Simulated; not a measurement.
{"series": "Adsorption of aniline on H-ended (100) faces", "what_changes": "the semiconductor", "about": "These values are gathered from the members' own records, and the series may have further members that aren't given here. A pair of members is compared in the methods that have both. The methods disagree on it if two put it in opposite orders, each by more than any stated margin, and it's otherwise too close to tell if one is within that margin. Signs are counted likewise. A percentage is null where the mean size is within the margin. Agreement between methods doesn't show that they're right.", "quantities": [{"quantity": "adsorption energy, in eV", "methods_and_checks": ["Plane-wave PAW DFT, with one adsorbate in a periodic slab's cell. A learned potential proposed the poses, r²SCAN+rVV10 relaxed the best, and the other functionals took its lowest structure, which they relaxed again on metals and left as it was elsewhere, so another form may be lower in them. Each value is for the lowest structure found in which the adsorbate stays whole, counted from the clean slab and the free adsorbate, and is negative for binding. A member that reacted in every start, or in effect in its lowest structure, is missing. Reactions weren't searched for and no barrier was calculated, so a member with no remark on a lower product may be only metastable too. Members can also differ in their cell, as each one's coverage shows, and unlike surfaces in their slab's thickness and in how fully they're ended."], "members": [{"member": "diamond(100)-(2×1), with one H on each dimer atom", "note": "1.0 per nm²; no bond to the surface; its class is unchecked against measurements", "r²SCAN+rVV10": -0.5, "rev-vdW-DF2": -0.43, "RPBE-D3": -0.47, "HSE06-D3": -0.52, "ωB97M-V": -0.6}, {"member": "Si(100)-(2×1), with one H on each dimer atom", "note": "0.8 per nm²; no bond to the surface; its class is unchecked against measurements", "r²SCAN+rVV10": -0.38, "rev-vdW-DF2": -0.37, "RPBE-D3": -0.37, "HSE06-D3": -0.45, "ωB97M-V": -0.46}, {"member": "Si₀.₅Ge₀.₅(100)-(2×1), with one H on each dimer atom", "note": "0.8 per nm²; no bond to the surface; its class is unchecked against measurements", "r²SCAN+rVV10": -0.4, "rev-vdW-DF2": -0.39, "RPBE-D3": -0.41, "HSE06-D3": -0.51, "ωB97M-V": -0.49}, {"member": "Ge(100)-(2×1), with one H on each dimer atom", "note": "0.8 per nm²; no bond to the surface; its class is unchecked against measurements", "r²SCAN+rVV10": -0.39, "rev-vdW-DF2": -0.36, "RPBE-D3": -0.39, "HSE06-D3": -0.5, "ωB97M-V": -0.47}, {"member": "GaAs(100)-(2×2), ending in As dimers with one H each", "note": "0.8 per nm²; no bond to the surface; its class is unchecked against measurements", "r²SCAN+rVV10": -0.55, "rev-vdW-DF2": -0.48, "RPBE-D3": -0.55, "HSE06-D3": -0.71, "ωB97M-V": -0.64}], "agreement": {"margin": 0.05, "all methods": {"on_each_member's_sign": {"agree": 5, "disagree": 0}, "on_each_pair's_order": {"agree": 4, "disagree": 0, "too_close_to_tell": 6}}, "rev-vdW-DF2 against r²SCAN+rVV10": {"on_each_member's_sign": {"agree": 5, "disagree": 0}, "on_each_pair's_order": {"agree": 5, "disagree": 0, "too_close_to_tell": 5}, "mean_difference": 0.038, "mean_absolute_difference_as_percent_of_the_mean_size": 8.6, "mean_absolute_difference_in_changes_between_members_as_percent_of_their_mean_size": 40.0}, "RPBE-D3 against r²SCAN+rVV10": {"on_each_member's_sign": {"agree": 5, "disagree": 0}, "on_each_pair's_order": {"agree": 6, "disagree": 0, "too_close_to_tell": 4}, "mean_difference": 0.006, "mean_absolute_difference_as_percent_of_the_mean_size": 2.3, "mean_absolute_difference_in_changes_between_members_as_percent_of_their_mean_size": 20.0}, "HSE06-D3 against r²SCAN+rVV10": {"on_each_member's_sign": {"agree": 5, "disagree": 0}, "on_each_pair's_order": {"agree": 4, "disagree": 0, "too_close_to_tell": 6}, "mean_difference": -0.094, "mean_absolute_difference_as_percent_of_the_mean_size": 21.2, "mean_absolute_difference_in_changes_between_members_as_percent_of_their_mean_size": 71.1}, "ωB97M-V against r²SCAN+rVV10": {"on_each_member's_sign": {"agree": 5, "disagree": 0}, "on_each_pair's_order": {"agree": 6, "disagree": 0, "too_close_to_tell": 4}, "mean_difference": -0.088, "mean_absolute_difference_as_percent_of_the_mean_size": 19.8, "mean_absolute_difference_in_changes_between_members_as_percent_of_their_mean_size": 11.1}}}]}